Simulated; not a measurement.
{"material": "P2₁/c Co₂Al₉(001) on F-43m SiC(100)", "family": "metals on semiconductors and insulators", "design": {"substrate": "SiC", "film": "Co2Al9", "fit": 1}, "method": "One abrupt interface between two stoichiometric slabs in vacuum, at 0 K, with the film strained to the substrate. Indices are on the axes of each space group's standard setting. Each crystal was relaxed beforehand in r²SCAN+rVV10 in VASP. The learned potential PET-MAD ranked its faces and endings, and with D3 chose the arrangement, and but for magnetic metals and some other magnets set the film's thinning and inner displacements and each slab's far face, which DFT holds as they are. r²SCAN+rVV10 in our DFT code (PAW, 480 eV, dipole correction) relaxed up to 6 Å on each side of the interface, and the same atoms of each slab alone, for up to three pairs of endings. The values are those of the pair whose joined cell has the lowest energy in that DFT, once their unlike far faces are allowed for. The joined cells have the same atoms, and what one far face costs more than another is taken from single points of the same method, on slabs as wide as one repeat of the ending, which have those far faces, as the potential relaxed them, under the same top. A pair whose interface has other shares of the elements can't be compared in that way. It is placed by its work of separation less the cost of its two cuts, which is the potential's with the bare slabs' gain in DFT taken off, against a pair that differs from it in nothing else, and where two do, against the one that puts it further forward. Band edges are those of the unstrained bulk crystals in HSE06, plus any spin–orbit shift, lined up by the atoms' potentials in each slab's middle, and followed to the interface along any field there.", "check_against_measurements": {"summary": "The barriers were compared with published measurements on 249 pairs, whatever face was measured and with a pair's two barriers related by its measured gap, and were 0.45 eV off for electrons and 0.53 for holes (root mean square), with the largest misses on wide gaps. Their differences between two substrates under one metal beat predicting none, though for electrons only narrowly without the gaps of over 5 eV, but those between two metals on one substrate didn't: they were 0.44 eV off against 0.38, though 70% of those measured at 0.2 eV or more had the right sign. The works were compared with those of 62 pairs, mostly from liquid drops on ceramics or glass and then raised by 28% (the median by which the solid metals' calculated surface energies exceed their liquids' measured surface tensions), and were 0.76 J/m² too high on average, most of all on nitrides, SiC and diamond, and their differences were worse than predicting none (1.04 against 0.54 J/m²). The dipole is unchecked. Where two metals' barriers were calculated to differ by 0.65 eV or more, the measured difference was typically a third of that, so a ranking of metals is the calculation's, and may not hold in real contacts. The 25 electron barriers that were calculated at 0.6 eV or less, with 1.5 eV or more for holes, were 0.5 eV too low on average. About a fifth of the library was added after this comparison: most of its magnets, ordered alloys and semimetals, every crystal of over 24 atoms, and those with Pr, Nd or a noble gas. Eleven electron barriers with those metals, seven of them Cr's, were then 0.77 eV off, or 0.43 without Cr on BN, which was 2.2 eV too low. Three more were stopped unfinished.", "properties": {"electron barrier": {"bar": "missed, with an error in a change of substrate of 0.63 eV, against a bar of 0.40 and 1.31 for predicting no change", "least_change_taken_as_resolved": "0.65 eV"}, "hole barrier": {"bar": "missed, with an error in a change of substrate of 0.80 eV, against a bar of 0.40 and 1.71 for predicting no change", "least_change_taken_as_resolved": "0.8 eV"}}, "failed": {"a barrier's change between two metals on one substrate": "an error of 0.44 eV, against a bar of 0.40 and 0.38 for predicting no change", "work of separation": "an error in a change of 1.04 J/m², against a bar of 0.45 and 0.54 for predicting no change"}}, "known_limit": "Against measurements of liquid metals on crystals with a gap, this method's works of separation did worse than predicting no change. They are those of ideal, clean faces, and can be many times the measured ones, above all on diamond, SiC and nitrides. Our DFT code often warns that a k-mesh, which is shifted off Γ, lacks the crystal's symmetry. For 107 bulk crystals with that warning, the HSE06 gaps were within 0.1 eV of VASP's. Its effect on the slabs is untested.", "warnings": ["Nothing tests how far the two crystals would react in time, or whether this interface could be grown. Other faces, endings or oxygen contents can give very different values."], "caution": "Some of these results are doubtful; see the notes after them.", "substrate": {"formula": "SiC", "space_group": "F-43m", "lattice_lengths_A": [4.35, 4.35, 4.35], "face": "(100)", "cells_in_the_ending": 2, "outer_planes_before_relaxing": "Si, C₂ at 1.1 Å, Si₂ at 2.2 Å", "on_the_relaxed_bare_face": "each element's outermost atom lies at a depth of 0.0 Å for Si and 1.7 Å for C", "hse06_gap_eV": 2.22, "r2scan_rvv10_gap_without_spin_orbit_coupling_eV": 1.68, "spin_orbit_coupling_included": false, "bare_ionisation_energy_eV": null, "bare_electron_affinity_eV": null}, "film": {"formula": "Co2Al9", "space_group": "P2_1/c", "lattice_lengths_A": [6.127, 6.216, 8.448], "face": "(001)", "cells_in_the_ending": 1, "outer_planes_before_relaxing": "Co, Al₂ at 0.5 Å, Al₂ at 0.9 Å, Co at 1.4 Å", "on_the_relaxed_bare_face": "each element's outermost atom lies at a depth of 0.0 Å for Co and 0.1 Å for Al", "note": "The lattice lengths are the unstrained crystal's, and the bare levels the strained film's.", "bare_work_function_eV": 4.41}, "fit": "1 cell of Co₂Al₉(001) on 4 of SiC(100), with [010] along [01-1], in 37.9 Å² and 105 atoms; the film is strained by +0.4% and −1.0% in the plane and +0.4% along its normal", "values": {"electron_barrier_eV": 1.05, "hole_barrier_eV": 1.18, "work_of_separation_J_per_m2": null, "shortest_distance_across_A": 2.0, "interface_dipole_eV": null}, "standard_errors": {}, "definitions": {"electron_barrier_eV": "The substrate's conduction edge less the Fermi level.", "hole_barrier_eV": "The Fermi level less the substrate's valence edge.", "work_of_separation_J_per_m2": "The energy to part the interface into two relaxed slabs, with the film still strained.", "shortest_distance_across_A": "The shortest distance between an atom of the substrate and one of the film.", "interface_dipole_eV": "How far joining raises the film's levels against the substrate's, from where a common vacuum level puts them."}, "search": ["SiC(100) is made neutral by a partly filled outer plane, and ends, before relaxing and in 2 cells of its face, in Si, C₂ at 1.1 Å, Si₂ at 2.2 Å", "Co₂Al₉ ends, before relaxing and in one cell of its face, in Co, Al₂ at 0.5 Å, Al₂ at 0.9 Å, Co at 1.4 Å"], "other_endings": null, "bonding": "shortest distance across 2.00 Å (Al–C, the film's atom first); contacts within 1.17 times their covalent radii and 0.7 Å of both atoms' shortest: Al–C 10.6 per nm² at 2.00–2.07 Å, Co–Si 5.3 per nm² at 2.17–2.18 Å, Al–Si 7.9 per nm² at 2.55–2.70 Å", "structure": {"cell_A": [[0.0, 6.152, 0.0], [-6.152, 0.0, 0.0], [0.0, 0.0, 46.08]], "symbols": "Si C C Si Si C C Si Si C C Si Si C C Si Si C C Si Si C C Si Si C C Si Si C C Si Si C C Si Si C C Si Si C C Si Si C C Si Si C C Si Si C C Si Si C C Si Si C C Si Si C C Si Si C C Si Al Al Al Al Al Co Al Al Al Al Co Al Al Al Al Al Co Al Al Al Al Co Al Al Al Al Al Co Al Al Al Al Co", "substrate_atoms": 72, "positions_from_the_learned_potential_A": [[-1.55, 4.62, 7.08], [-1.54, 3.75, 8.72], [-4.61, 2.41, 8.72], [-3.08, 3.08, 9.66], [-0.0, 3.08, 9.66], [-6.07, 4.62, 10.76], [-0.08, 1.54, 10.76], [-1.54, 4.62, 11.83], [-1.54, 1.54, 11.9], [-1.54, 3.09, 12.94], [-4.61, 3.06, 12.95], [-3.08, 3.08, 14.03], [-6.15, 3.08, 14.03], [-6.15, 4.61, 15.12], [-6.15, 1.54, 15.12], [-1.54, 4.61, 16.21], [-1.54, 1.54, 16.21], [-1.54, 3.08, 17.29], [-4.61, 3.08, 17.29], [-3.08, 3.08, 18.38], [-6.15, 3.08, 18.38], [-6.15, 4.61, 19.47], [-6.15, 1.54, 19.47], [-1.54, 4.61, 20.56], [-1.54, 1.54, 20.56], [-1.54, 3.08, 21.64], [-4.61, 3.08, 21.63], [-3.09, 3.08, 22.73], [-6.14, 3.08, 22.72], [-6.14, 4.6, 23.82], [-6.14, 1.53, 23.79], [-1.54, 4.6, 24.89], [-1.53, 1.54, 24.86], [-1.54, 3.07, 25.94], [-4.64, 3.06, 26.03], [-0.04, 2.97, 27.01], [-4.62, 1.55, 7.08], [-4.61, 0.67, 8.72], [-1.54, 5.49, 8.72], [-6.15, 0.0, 9.66], [-3.08, 0.0, 9.66], [-2.99, 1.54, 10.76], [-3.16, 4.62, 10.76], [-4.61, 1.54, 11.83], [-4.61, 4.62, 11.9], [-4.61, 0.02, 12.94], [-1.54, 6.14, 12.95], [-6.15, 0.0, 14.03], [-3.08, 0.0, 14.03], [-3.08, 1.54, 15.12], [-3.08, 4.61, 15.12], [-4.61, 1.54, 16.21], [-4.61, 4.61, 16.21], [-4.61, 6.15, 17.29], [-1.54, 6.15, 17.29], [-6.15, 6.15, 18.38], [-3.08, 6.15, 18.38], [-3.08, 1.54, 19.47], [-3.08, 4.61, 19.47], [-4.61, 1.54, 20.56], [-4.61, 4.61, 20.56], [-4.62, 6.15, 21.63], [-1.54, 6.15, 21.64], [-6.15, 6.14, 22.73], [-3.08, 6.15, 22.73], [-3.09, 1.54, 23.8], [-3.09, 4.61, 23.82], [-4.62, 1.53, 24.91], [-4.61, 4.61, 24.95], [-4.6, 0.0, 26.04], [-1.51, 0.0, 25.9], [-2.99, 0.16, 26.93], [-4.23, 4.83, 39.0], [-1.64, 6.14, 38.91], [-5.49, 1.26, 38.95], [-2.97, 2.52, 38.86], [-0.51, 3.64, 38.46], [-3.59, 0.56, 37.63], [-5.72, 5.74, 36.87], [-2.64, 4.6, 36.85], [-1.49, 1.55, 36.68], [-4.61, 2.61, 36.68], [-0.54, 3.67, 36.03], [-3.64, 0.62, 35.08], [-1.17, 5.58, 34.67], [-4.9, 4.37, 34.67], [-2.5, 3.16, 34.62], [-0.04, 2.0, 34.33], [-3.15, 5.1, 33.29], [-5.2, 0.04, 32.66], [-2.13, 1.05, 32.75], [-1.1, 4.11, 32.5], [-4.09, 2.97, 32.41], [-0.07, 2.02, 31.82], [-3.2, 5.22, 30.93], [-0.7, 0.19, 30.4], [-4.59, 1.47, 29.86], [-2.19, 2.5, 30.47], [-5.7, 3.87, 30.43], [-2.64, 0.55, 29.03], [-4.3, 4.9, 28.57], [-1.53, 4.47, 28.7], [-0.08, 0.27, 27.29], [-3.06, 2.78, 27.26], [-0.44, 2.16, 28.97]], "relaxed_positions_A": [[-1.55, 4.62, 7.08], [-1.54, 3.75, 8.72], [-4.61, 2.41, 8.72], [-3.08, 3.08, 9.66], [-0.0, 3.08, 9.66], [-6.07, 4.62, 10.76], [-0.08, 1.54, 10.76], [-1.54, 4.62, 11.83], [-1.54, 1.54, 11.9], [-1.54, 3.09, 12.94], [-4.61, 3.06, 12.95], [-3.08, 3.08, 14.03], [-6.15, 3.08, 14.03], [-6.15, 4.61, 15.12], [-6.15, 1.54, 15.12], [-1.54, 4.61, 16.21], [-1.54, 1.54, 16.21], [-1.54, 3.08, 17.29], [-4.61, 3.08, 17.29], [-3.08, 3.08, 18.38], [-6.15, 3.08, 18.38], [-6.15, 4.61, 19.47], [-6.15, 1.54, 19.47], [-1.54, 4.61, 20.56], [-1.54, 1.54, 20.56], [-1.54, 3.08, 21.65], [-4.61, 3.08, 21.64], [-3.08, 3.08, 22.73], [-6.14, 3.08, 22.73], [-6.14, 4.61, 23.82], [-6.14, 1.53, 23.8], [-1.53, 4.61, 24.89], [-1.53, 1.55, 24.86], [-1.53, 3.08, 25.96], [-4.64, 3.06, 26.04], [-0.04, 2.97, 27.03], [-4.62, 1.55, 7.08], [-4.61, 0.67, 8.72], [-1.54, 5.49, 8.72], [-6.15, 0.0, 9.66], [-3.08, 0.0, 9.66], [-2.99, 1.54, 10.76], [-3.16, 4.62, 10.76], [-4.61, 1.54, 11.83], [-4.61, 4.62, 11.9], [-4.61, 0.02, 12.94], [-1.54, 6.14, 12.95], [-6.15, 0.0, 14.03], [-3.08, 0.0, 14.03], [-3.08, 1.54, 15.12], [-3.08, 4.61, 15.12], [-4.61, 1.54, 16.21], [-4.61, 4.61, 16.21], [-4.61, 6.15, 17.29], [-1.54, 6.15, 17.29], [-6.15, 6.15, 18.38], [-3.08, 6.15, 18.38], [-3.08, 1.54, 19.47], [-3.08, 4.61, 19.47], [-4.61, 1.54, 20.56], [-4.61, 4.61, 20.56], [-4.61, 6.15, 21.64], [-1.54, 6.15, 21.65], [-6.15, 6.14, 22.73], [-3.08, 6.15, 22.74], [-3.09, 1.55, 23.81], [-3.09, 4.61, 23.83], [-4.62, 1.54, 24.92], [-4.61, 4.6, 24.95], [-4.6, -0.01, 26.04], [-1.52, 0.01, 25.91], [-3.0, 0.18, 26.94], [-4.26, 4.84, 39.08], [-1.67, 6.15, 38.99], [-5.52, 1.27, 39.03], [-2.99, 2.53, 38.94], [-0.53, 3.65, 38.54], [-3.62, 0.57, 37.71], [-5.75, 5.75, 36.96], [-2.67, 4.61, 36.93], [-1.52, 1.56, 36.77], [-4.64, 2.62, 36.76], [-0.56, 3.68, 36.12], [-3.67, 0.63, 35.16], [-1.2, 5.59, 34.76], [-4.93, 4.38, 34.76], [-2.53, 3.17, 34.71], [-0.07, 2.01, 34.41], [-3.17, 5.11, 33.37], [-5.23, 0.02, 32.7], [-2.14, 1.05, 32.79], [-1.13, 4.09, 32.57], [-4.11, 2.97, 32.48], [-0.08, 2.01, 31.85], [-3.18, 5.22, 30.99], [-0.72, 0.2, 30.43], [-4.58, 1.46, 29.94], [-2.2, 2.5, 30.5], [-5.73, 3.87, 30.48], [-2.66, 0.56, 29.05], [-4.29, 4.92, 28.63], [-1.55, 4.48, 28.75], [-0.08, 0.28, 27.28], [-3.04, 2.78, 27.27], [-0.44, 2.17, 29.02]], "largest_force_eV_per_A": 0.035}, "notes_on_the_results": {"warnings": ["SiC's bare levels, and so the dipole, are those of its partly filled plane, and may be far from a real surface's. So may the line-up, where the crystals hardly bond.", "The joined cell has rearranged, moving an atom of Co in Co₂Al₉ by 2.1 Å, and another search could end elsewhere.", "The pairs of endings don't all have the same shares of the elements at their interfaces. Between those that differ, the true order depends on the elements' chemical potentials, which the ranking leaves out.", "The comparison with measurements ranked the pairs of endings by their works of separation less the learned potential's costs of cutting their faces, and wasn't repeated with this ranking."], "why_null": "Values of bare_ionisation_energy_eV, bare_electron_affinity_eV, work_of_separation_J_per_m2, interface_dipole_eV and other_endings that aren't known to be sound are left out."}, "run_times": ["structure search with the learned potential PET-MAD and D3 (105 atoms): 393 s on 16 vCPUs (AMD EPYC).", "r²SCAN+rVV10 potentials and edges of a bulk crystal in our DFT code (2 atoms): 6 s on 16 vCPUs (Intel Xeon).", "HSE06 band edges of a bulk crystal in our DFT code (2 atoms): 8 s on 16 vCPUs (Intel Xeon).", "r²SCAN+rVV10 relaxation of a slab in our DFT code, 7 runs (33 to 105 atoms): 51 to 452 s each on 16 vCPUs (AMD EPYC, Intel Xeon).", "r²SCAN+rVV10 single point of a slab in our DFT code, 7 runs (33 to 105 atoms): 37 to 107 s each on 16 vCPUs (AMD EPYC, Intel Xeon).", "r²SCAN+rVV10 single points of two or three slabs that differ in their far faces, for the ranking, in our DFT code (36 to 40 atoms): 135 s on 16 vCPUs (Intel Xeon).", "HSE06 band edges of SiC, at listed points and over the zone, in our DFT code (2 atoms): 7 s on 16 vCPUs (Intel Xeon)."]}